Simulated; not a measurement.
{"material": "I4₁md NbAs(001) on C2/m Sc₂Si₂O₇(010)", "family": "metals on semiconductors and insulators", "design": {"substrate": "Sc2Si2O7", "film": "NbAs", "fit": 1}, "method": "One abrupt interface between two stoichiometric slabs in vacuum, at 0 K, with the film strained to the substrate. The bulk runs that line the slabs up are on that build too, but HSE06's edges are from an earlier one, and keep the places that they have there against the middle of r²SCAN+rVV10's gap. Indices are on the axes of each space group's standard setting. Each crystal was relaxed beforehand in r²SCAN+rVV10 in VASP. The learned potential PET-MAD ranked its faces and endings, and with D3 chose the arrangement, and but for magnetic metals and some other magnets set the film's thinning and inner displacements and each slab's far face, which DFT holds as they are. On earlier builds of our DFT code (PAW, 480 eV, dipole correction), r²SCAN+rVV10 first relaxed up to 6 Å on each side of the interface, and the same atoms of each slab alone, for up to three pairs of endings. The reported pair is the one that then had the highest work of separation less the cost of its two cuts, which is the potential's less what the bare slabs gain in DFT. The (001) of NbAs is cut with its metal outermost. Wherever its bare slab's outer plane isn't yet wholly of As, the method starts that slab again with its outer bilayer slid and turned over, so that each Nb lies over an atom of As in the next bilayer, and each As over one of Nb. The film is then joined to the substrate again. PET-MAD, with D3, tries 48 placings of the two relaxed slabs as rigid bodies, and r²SCAN+rVV10 relaxes the best. That cell ends 0.73 J/m² below the first, so it's reported, and its positions from the learned potential are that placing's. In the reported joined cell, NbAs's outer plane is wholly of As. The other bare slab is the search's own, and may not be its lowest. Band edges are those of the unstrained bulk crystals in HSE06, plus any spin–orbit shift, lined up by the atoms' potentials in each slab's middle, and followed to the interface along any field there.", "check_against_measurements": {"summary": "The barriers were compared with published measurements on 249 pairs, whatever face was measured and with a pair's two barriers related by its measured gap, and were 0.45 eV off for electrons and 0.53 for holes (root mean square), with the largest misses on wide gaps. Their differences between two substrates under one metal beat predicting none, though for electrons only narrowly without the gaps of over 5 eV, but those between two metals on one substrate didn't: they were 0.44 eV off against 0.38, though 70% of those measured at 0.2 eV or more had the right sign. The works were compared with those of 62 pairs, mostly from liquid drops on ceramics or glass and then raised by 28% (the median by which the solid metals' calculated surface energies exceed their liquids' measured surface tensions), and were 0.76 J/m² too high on average, most of all on nitrides, SiC and diamond, and their differences were worse than predicting none (1.04 against 0.54 J/m²). The dipole is unchecked. Where two metals' barriers were calculated to differ by 0.65 eV or more, the measured difference was typically a third of that, so a ranking of metals is the calculation's, and may not hold in real contacts. The 25 electron barriers that were calculated at 0.6 eV or less, with 1.5 eV or more for holes, were 0.5 eV too low on average. About a fifth of the library was added after this comparison: most of its magnets, ordered alloys and semimetals, every crystal of over 24 atoms, and those with Pr, Nd or a noble gas. Eleven electron barriers with those metals, seven of them Cr's, were then 0.77 eV off, or 0.43 without Cr on BN, which was 2.2 eV too low. Three more were stopped unfinished.", "properties": {"electron barrier": {"bar": "missed, with an error in a change of substrate of 0.63 eV, against a bar of 0.40 and 1.31 for predicting no change", "least_change_taken_as_resolved": "0.65 eV"}, "hole barrier": {"bar": "missed, with an error in a change of substrate of 0.80 eV, against a bar of 0.40 and 1.71 for predicting no change", "least_change_taken_as_resolved": "0.8 eV"}}, "failed": {"a barrier's change between two metals on one substrate": "an error of 0.44 eV, against a bar of 0.40 and 0.38 for predicting no change", "work of separation": "an error in a change of 1.04 J/m², against a bar of 0.45 and 0.54 for predicting no change"}}, "known_limit": "Against measurements of liquid metals on crystals with a gap, this method's works of separation did worse than predicting no change. They are those of ideal, clean faces, and can be many times the measured ones, above all on diamond, SiC and nitrides.", "warnings": ["Nothing tests how far the two crystals would react in time, or whether this interface could be grown. Other faces, endings or oxygen contents can give very different values."], "caution": "Some of these results are doubtful; see the notes after them.", "substrate": {"formula": "Sc2Si2O7", "space_group": "C2/m", "lattice_lengths_A": [6.513, 8.496, 4.681], "face": "(010)", "cells_in_the_ending": 1, "outer_planes_before_relaxing": "ScO₂, Si₂O₃ at 1.6 Å, ScO₂ at 3.1 Å", "on_the_relaxed_bare_face": "each element's outermost atom lies at a depth of 0.0 Å for O, 0.1 Å for Sc and 1.3 Å for Si", "hse06_gap_eV": 6.39, "r2scan_rvv10_gap_without_spin_orbit_coupling_eV": 4.93, "spin_orbit_coupling_included": false, "bare_ionisation_energy_eV": 7.26, "bare_electron_affinity_eV": 0.87}, "film": {"formula": "NbAs", "space_group": "I4_1md", "lattice_lengths_A": [3.454, 3.454, 11.718], "face": "(001)", "cells_in_the_ending": 1, "outer_planes_before_relaxing": "Nb, As at 1.0 Å, Nb at 2.9 Å", "on_the_relaxed_bare_face": "each element's outermost atom lies at a depth of 0.0 Å for As and 1.0 Å for Nb", "note": "The lattice lengths are the unstrained crystal's, and the bare levels the strained film's.", "bare_work_function_eV": 4.48}, "fit": "5 cells of NbAs(001) on 2 of Sc₂Si₂O₇(010), with [1-10] along [001], in 59.5 Å² and 150 atoms; the film is strained by +4.6% and −4.7% in the plane and +0.5% along its normal", "values": {"electron_barrier_eV": 3.5, "hole_barrier_eV": 2.88, "work_of_separation_J_per_m2": 0.56, "shortest_distance_across_A": 2.96, "interface_dipole_eV": 0.11}, "standard_errors": {}, "definitions": {"electron_barrier_eV": "The substrate's conduction edge less the Fermi level.", "hole_barrier_eV": "The Fermi level less the substrate's valence edge.", "work_of_separation_J_per_m2": "The energy to part the interface into two relaxed slabs, with the film still strained.", "shortest_distance_across_A": "The shortest distance between an atom of the substrate and one of the film.", "interface_dipole_eV": "How far joining raises the film's levels against the substrate's, from where a common vacuum level puts them."}, "search": ["the learned potential PET-MAD, with D3's dispersion, relaxed 32 placings, and has a work of separation of 2.00 J/m² for the first joined cell, against its own bare slabs", "Sc₂Si₂O₇ ends, before relaxing and in one cell of its face, in ScO₂, Si₂O₃ at 1.6 Å, ScO₂ at 3.1 Å", "NbAs ends, before relaxing and in one cell of its face, in Nb, As at 1.0 Å, Nb at 2.9 Å"], "other_endings": [], "bonding": "shortest distance across 2.96 Å (As–Sc, the film's atom first); contacts within 1.17 times their covalent radii and 0.7 Å of both atoms' shortest: As–Sc 5.0 per nm² at 2.96–3.35 Å, Nb–Sc 1.7 per nm² at 3.52 Å", "structure": {"cell_A": [[4.681, 0.0, 0.0], [1.815, 12.706, 0.0], [0.0, 0.0, 46.08]], "symbols": "Sc O O Si Si O O O O O Sc Sc O O Si Si O O O O O Sc Sc O O Si Si O O O O O Sc Sc O O Si Si O O O O O Sc Sc O O Si Si O O O O O Sc Sc O O Si Si O O O O O Sc Sc O O Si Si O O O O O Sc Sc O O Si Si O O O O O Sc Sc O O Si Si O O O O O Sc Sc O O Si Si O O O O O Sc As Nb As Nb As Nb As Nb As Nb As Nb As Nb As Nb As Nb As Nb As Nb As Nb As Nb As Nb As Nb As Nb As Nb As Nb As Nb As Nb", "substrate_atoms": 110, "positions_from_the_learned_potential_A": [[3.96, 3.18, 7.17], [0.71, 1.76, 7.09], [2.53, 4.6, 7.09], [1.69, 4.95, 8.42], [1.56, 1.4, 8.42], [4.16, 12.71, 8.28], [5.09, 3.93, 8.62], [2.84, 2.42, 8.62], [2.59, 4.91, 9.79], [0.65, 1.44, 9.79], [3.96, 3.18, 10.2], [4.68, 0.0, 11.13], [4.61, 4.68, 11.44], [3.31, 1.67, 11.44], [2.37, 1.75, 12.77], [0.87, 4.6, 12.77], [1.62, 3.18, 12.77], [1.16, 0.67, 12.77], [2.09, 5.68, 12.77], [3.3, 1.67, 14.11], [4.63, 4.68, 14.11], [4.68, 0.0, 14.39], [3.96, 3.18, 15.4], [0.66, 1.5, 15.68], [2.59, 4.85, 15.68], [1.66, 4.93, 17.02], [1.59, 1.42, 17.02], [2.34, 0.0, 17.02], [5.12, 3.85, 17.02], [2.81, 2.5, 17.02], [2.59, 4.85, 18.36], [0.66, 1.5, 18.36], [3.96, 3.18, 18.64], [4.68, 0.0, 19.65], [4.63, 4.68, 19.93], [3.3, 1.67, 19.93], [2.37, 1.75, 21.27], [0.87, 4.6, 21.27], [1.62, 3.18, 21.27], [1.16, 0.67, 21.27], [2.09, 5.68, 21.27], [3.32, 1.67, 22.59], [4.61, 4.68, 22.59], [1.82, 12.71, 22.91], [3.97, 3.18, 23.84], [0.66, 1.44, 24.25], [2.59, 4.91, 24.25], [1.69, 4.95, 25.62], [1.56, 1.4, 25.62], [4.16, 12.71, 25.77], [5.08, 3.93, 25.42], [2.85, 2.42, 25.42], [2.53, 4.59, 26.95], [0.72, 1.76, 26.95], [3.96, 3.18, 26.87], [2.53, 9.53, 7.17], [3.96, 8.11, 7.09], [5.78, 10.95, 7.09], [4.94, 11.31, 8.42], [4.81, 7.75, 8.42], [5.59, 6.35, 8.28], [3.65, 10.28, 8.62], [1.41, 8.78, 8.62], [5.84, 11.27, 9.79], [3.9, 7.79, 9.79], [2.53, 9.53, 10.2], [3.25, 6.35, 11.13], [3.18, 11.03, 11.44], [1.88, 8.03, 11.44], [5.62, 8.11, 12.77], [4.12, 10.95, 12.77], [4.87, 9.53, 12.77], [4.4, 7.03, 12.77], [5.34, 12.03, 12.77], [1.87, 8.03, 14.11], [3.19, 11.03, 14.11], [3.25, 6.35, 14.39], [2.53, 9.53, 15.4], [3.91, 7.85, 15.68], [5.83, 11.2, 15.68], [4.91, 11.28, 17.02], [4.84, 7.78, 17.02], [5.59, 6.35, 17.02], [3.69, 10.2, 17.02], [1.38, 8.86, 17.02], [5.83, 11.2, 18.36], [3.91, 7.85, 18.36], [2.53, 9.53, 18.64], [3.25, 6.35, 19.65], [3.19, 11.03, 19.93], [1.87, 8.03, 19.93], [5.62, 8.11, 21.27], [4.12, 10.95, 21.27], [4.87, 9.53, 21.27], [4.4, 7.03, 21.27], [5.34, 12.03, 21.27], [1.88, 8.02, 22.59], [3.18, 11.03, 22.59], [3.25, 6.35, 22.91], [2.53, 9.53, 23.84], [3.9, 7.8, 24.25], [5.84, 11.26, 24.25], [4.94, 11.31, 25.62], [4.81, 7.75, 25.62], [0.91, 6.35, 25.77], [3.65, 10.28, 25.42], [1.41, 8.78, 25.42], [5.78, 10.95, 26.95], [3.96, 8.11, 26.95], [2.53, 9.53, 26.87], [2.5, 11.99, 38.99], [4.84, 11.99, 38.02], [1.8, 0.56, 36.06], [3.72, 10.72, 35.07], [4.84, 11.99, 33.12], [2.5, 11.99, 32.13], [2.92, 1.83, 29.34], [2.6, 9.45, 30.38], [4.95, 9.45, 38.99], [2.6, 9.45, 38.02], [6.06, 10.72, 36.06], [1.48, 8.18, 35.07], [2.6, 9.45, 33.12], [4.94, 9.45, 32.13], [5.15, 4.37, 29.34], [0.58, 1.83, 30.38], [5.16, 4.37, 38.99], [2.82, 4.37, 38.02], [1.59, 5.64, 36.06], [1.7, 3.1, 35.07], [2.81, 4.37, 33.12], [5.15, 4.37, 32.13], [2.71, 6.91, 29.34], [2.81, 4.37, 30.38], [2.71, 6.91, 38.99], [5.05, 6.91, 38.02], [3.83, 8.18, 36.06], [3.93, 5.64, 35.07], [5.05, 6.91, 33.12], [2.71, 6.91, 32.13], [4.94, 9.45, 29.34], [5.05, 6.91, 30.38], [2.92, 1.83, 38.99], [0.58, 1.83, 38.02], [4.04, 3.1, 36.06], [4.14, 0.56, 35.07], [0.58, 1.83, 33.12], [2.92, 1.83, 32.13], [2.5, 12.0, 29.34], [4.84, 12.0, 30.38]], "relaxed_positions_A": [[3.96, 3.18, 7.17], [0.71, 1.76, 7.09], [2.53, 4.6, 7.09], [1.69, 4.95, 8.42], [1.56, 1.4, 8.42], [4.16, 12.71, 8.28], [5.09, 3.93, 8.62], [2.84, 2.42, 8.62], [2.59, 4.91, 9.79], [0.65, 1.44, 9.79], [3.96, 3.18, 10.2], [4.68, 0.0, 11.13], [4.61, 4.68, 11.44], [3.31, 1.67, 11.44], [2.37, 1.75, 12.77], [0.87, 4.6, 12.77], [1.62, 3.18, 12.77], [1.16, 0.67, 12.77], [2.09, 5.68, 12.77], [3.3, 1.67, 14.11], [4.63, 4.68, 14.11], [4.68, 0.0, 14.39], [3.96, 3.18, 15.4], [0.66, 1.5, 15.68], [2.59, 4.85, 15.68], [1.66, 4.93, 17.02], [1.59, 1.42, 17.02], [2.34, 0.0, 17.02], [5.12, 3.85, 17.02], [2.81, 2.5, 17.02], [2.59, 4.85, 18.36], [0.66, 1.5, 18.36], [3.96, 3.18, 18.64], [4.68, 0.0, 19.65], [4.63, 4.68, 19.93], [3.3, 1.67, 19.93], [2.37, 1.75, 21.27], [0.87, 4.6, 21.27], [1.62, 3.18, 21.27], [1.16, 0.67, 21.27], [2.09, 5.68, 21.27], [3.31, 1.68, 22.6], [4.62, 4.68, 22.6], [1.81, 12.72, 22.9], [3.97, 3.18, 23.87], [0.64, 1.46, 24.25], [2.61, 4.9, 24.25], [1.7, 4.94, 25.62], [1.55, 1.41, 25.62], [4.14, 12.71, 25.72], [5.11, 3.91, 25.45], [2.83, 2.44, 25.45], [2.57, 4.65, 26.96], [0.7, 1.7, 26.97], [3.97, 3.17, 26.93], [2.53, 9.53, 7.17], [3.96, 8.11, 7.09], [5.78, 10.95, 7.09], [4.94, 11.31, 8.42], [4.81, 7.75, 8.42], [5.59, 6.35, 8.28], [3.65, 10.28, 8.62], [1.41, 8.78, 8.62], [5.84, 11.27, 9.79], [3.9, 7.79, 9.79], [2.53, 9.53, 10.2], [3.25, 6.35, 11.13], [3.18, 11.03, 11.44], [1.88, 8.03, 11.44], [5.62, 8.11, 12.77], [4.12, 10.95, 12.77], [4.87, 9.53, 12.77], [4.4, 7.03, 12.77], [5.34, 12.03, 12.77], [1.87, 8.03, 14.11], [3.19, 11.03, 14.11], [3.25, 6.35, 14.39], [2.53, 9.53, 15.4], [3.91, 7.85, 15.68], [5.83, 11.2, 15.68], [4.91, 11.28, 17.02], [4.84, 7.78, 17.02], [5.59, 6.35, 17.02], [3.69, 10.2, 17.02], [1.38, 8.86, 17.02], [5.83, 11.2, 18.36], [3.91, 7.85, 18.36], [2.53, 9.53, 18.64], [3.25, 6.35, 19.65], [3.19, 11.03, 19.93], [1.87, 8.03, 19.93], [5.62, 8.11, 21.27], [4.12, 10.95, 21.27], [4.87, 9.53, 21.27], [4.4, 7.03, 21.27], [5.34, 12.03, 21.27], [1.88, 8.02, 22.59], [3.18, 11.04, 22.59], [3.25, 6.34, 22.9], [2.53, 9.53, 23.83], [3.92, 7.81, 24.2], [5.82, 11.25, 24.2], [4.92, 11.31, 25.57], [4.82, 7.75, 25.57], [0.92, 6.35, 25.73], [3.64, 10.28, 25.42], [1.41, 8.79, 25.42], [5.78, 11.0, 26.89], [3.94, 8.06, 26.88], [2.53, 9.53, 26.89], [2.5, 12.0, 39.0], [4.84, 12.0, 38.02], [1.8, 0.56, 36.06], [3.72, 10.72, 35.08], [4.84, 12.0, 33.13], [2.5, 12.01, 32.14], [2.91, 1.81, 29.35], [2.61, 9.45, 30.41], [4.95, 9.45, 39.0], [2.61, 9.45, 38.02], [6.06, 10.72, 36.06], [1.49, 8.18, 35.08], [2.61, 9.45, 33.14], [4.95, 9.45, 32.16], [5.15, 4.4, 29.35], [0.59, 1.82, 30.35], [5.16, 4.37, 39.0], [2.82, 4.37, 38.02], [1.59, 5.64, 36.06], [1.7, 3.1, 35.08], [2.81, 4.37, 33.13], [5.15, 4.37, 32.14], [2.71, 6.93, 29.34], [2.8, 4.38, 30.36], [2.71, 6.91, 39.0], [5.05, 6.91, 38.02], [3.83, 8.18, 36.06], [3.93, 5.64, 35.08], [5.05, 6.91, 33.14], [2.71, 6.9, 32.15], [4.95, 9.45, 29.37], [5.04, 6.92, 30.38], [2.92, 1.83, 39.0], [0.58, 1.83, 38.02], [4.04, 3.1, 36.06], [4.14, 0.56, 35.08], [0.58, 1.83, 33.13], [2.92, 1.83, 32.13], [2.51, 11.97, 29.34], [4.86, 11.99, 30.37]], "largest_force_eV_per_A": 0.07}, "notes_on_the_results": {"warnings": ["The joined cell has rearranged, moving an atom of Nb in NbAs by 2.1 Å, and another search could end elsewhere.", "Alone, the slab of NbAs has rearranged, moving an atom of Nb by 2.1 Å, much as in the joined cell. Its bare levels are that slab's, and the work is measured against it.", "The new slab is one more start, and not a search of the face's reconstructions, and the second joined cell is one more placing. A lower joined cell would have a higher work, and could have another line-up and dipole. The comparison with measurements had each search's own bare slabs and joined cell, so it doesn't test a work that is found this way."]}, "run_times": ["structure search with the learned potential PET-MAD and D3 (150 atoms): 416 s on 16 vCPUs (AMD EPYC).", "r²SCAN+rVV10 potentials and edges of a bulk crystal in our DFT code (11 atoms): 5 s on 16 vCPUs (AMD EPYC).", "HSE06 band edges of a bulk crystal in our DFT code (11 atoms): 7 s on 16 vCPUs (AMD EPYC).", "r²SCAN+rVV10 relaxation of a slab in our DFT code, 3 runs (40 to 150 atoms): 92 to 439 s each on 16 vCPUs (Intel Xeon).", "r²SCAN+rVV10 single point of a slab in our DFT code (150 atoms): 264 s on 60 vCPUs (Intel Xeon).", "r²SCAN+rVV10 single point of a slab in our DFT code, 2 runs (40 to 110 atoms): 110 to 288 s each on 16 vCPUs (Intel Xeon).", "r²SCAN+rVV10 single point of a slab in our DFT code, 2 runs (150 atoms): 227 to 290 s each on 32 vCPUs (AMD EPYC, Intel Xeon).", "r²SCAN+rVV10 single point of a slab in our DFT code (110 atoms): 210 s on 16 vCPUs (Intel Xeon).", "r²SCAN+rVV10 single point of a slab in our DFT code, 2 runs (40 atoms): 83 to 145 s each on 8 vCPUs (AMD EPYC).", "potentials and band edges of a bulk crystal in our DFT code, in r²SCAN+rVV10 (11 atoms): 9 s on 16 vCPUs (AMD EPYC).", "r²SCAN+rVV10 relaxation of a slab in our DFT code (40 atoms): 115 s on 8 vCPUs (AMD EPYC).", "search of a film's placings with the learned potential PET-MAD and D3 (150 atoms): 49 s on 16 vCPUs (AMD EPYC).", "r²SCAN+rVV10 relaxation of a slab in our DFT code (150 atoms): 439 s on 16 vCPUs (AMD EPYC).", "HSE06 band edges of Sc₂Si₂O₇, at listed points and over the zone, in our DFT code (11 atoms): 10 s on 16 vCPUs (AMD EPYC)."]}